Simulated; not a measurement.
{"property": "local vibrational modes of a defect", "host": "silicon", "formula": "Si", "defect": "an interstitial Mg", "symbol": "Mg_i", "charge": "+1", "space_group_of_the_host": "Fd-3m", "series": ["Local modes of an interstitial atom in silicon", "Local modes of Mg_i in silicon, by charge", "Local modes of Mg_i(+1) across hosts"], "method": "Every value is calculated by DFT, and not measured, in the plane-wave PAW program VASP 6.6.1, and is in the meta-GGA r²SCAN unless it's under another method's name. The cell has 216 sites, on the lattice of r²SCAN in our DFT code, with one mean-value k-point, a cutoff of 500 eV and the PAW files Mg and Si. Its charge has a uniform background, and its forces no correction for that. Each run began with a rough one in PBEsol, from neutral atoms, whose mismatch in charge can set off a BRMIX warning there. The form and spin that it starts from were the lowest at this charge in HSE06, in a search of many sites, shapes and spins in our DFT code, in which this charge is stable for some Fermi levels. That leaves out states whose carrier spreads into the host's bands. Such a search misses a lower form in about 4% of cases. r²SCAN relaxed that start, and moved the light atom (Mg#1) by ±0.02 Å along three axes. The other force constants began as the perfect supercell's in r²SCAN, with guessed springs for new bonds. Those that a local mode needs were then calculated, by further moves along it, until at least 95% of it lay along calculated moves. That analysis is by our own code. To compare methods, the GGAs PBEsol and RPBE were each set to relax the defect in that cell, and to move one light atom there along its stiffest axis. All keep that one lattice. Each method's own would change its values. There is no dispersion term, spin–orbit coupling, temperature or zero-point expansion of the lattice.", "lab_check": "For modes of heavier atoms, r²SCAN passed a check against 45 measured lines in semiconductors, with none in an oxide. It found no mode for one. Its harmonic values of the rest were 2.0% off on average and 9% at worst, and its changes between defects in one host were 8% off, with the right sign in 269 of the 270 that were over 3%. HSE06 was about 2% off, and PBEsol and RPBE 3 to 4% too low. Over both H and heavier atoms, 45 isotope shifts were 4.6% off. Most of the measured lines were read in abstracts, reviews and tables, and no mode in a gap of the host's bands was among them.", "known_error": "In four defects in silicon, a 2×2×2 k-mesh changed the local modes in this cell by at most 1.3%. But it changed the two of H beside Pt by 6% and 25%, and H beside Ag didn't converge on it, so a defect with a deep level and a soft bond can be much further off. Harder PAW files at 950 eV changed 115 defects' modes by 0.5% on average and 7% at most. Moving every atom changed three defects' by at most 0.2%. A mode near a band's edge can count as local in one cell and not in another, and one can be missed if it's weakly localised, above all in a gap, or if it lies mostly on a displaced neighbour. Under 1,000 cm⁻¹ HSE06's values, which come from its forces, are now and then rough. ", "definitions": "A local mode here lies outside the perfect crystal's phonon bands (over 1% above their top, or in a gap and 2.5% clear of them), and has at least 30% of its kinetic energy on the light atoms and their neighbours. The defect's other atoms may have modes of their own, which are given apart, and only where they were calculated and lie over 2% above the bands. The point group is that of the atoms within about 3 Å of the defect, to 0.05 Å. Modes that it makes degenerate are given as one, at their mean, since the cell's shape and its k-points can split them, and can lower the point group too. Wavenumbers are harmonic unless they're called anharmonic, and are for each element's commonest isotope. Whether a mode shows in infrared absorption or Raman scattering isn't calculated. A light atom's force constants and own wavenumbers are with every other atom held, along its three principal axes, and aren't lines of a spectrum. Its quartiles are those of the wavenumbers among which its kinetic energy along that axis is shared once all atoms move. Inside the host's bands these are rough, since they rest mostly on the perfect crystal's force constants, and are no sharp lines. A small v is a vacancy.", "notes": ["In r²SCAN an empty level lies only 0.11 eV above a filled one of the same spin, which can soften its modes too much.", "In a cell of 64 sites with one k-point its spin was spread too thinly for our test to confirm its state, so the methods aren't compared there, and HSE06 wasn't run."], "structure_in_r²SCAN": {"shape": "One Mg lies between the sites, with 10 Si at 2.50 to 2.78 Å.", "point_group": "Td", "atoms_Å": {"Mg#1": "0.000 0.000 0.000", "Si#2": "-1.443 -1.443 1.442", "Si#3": "-1.444 1.445 -1.445", "Si#4": "1.445 -1.444 -1.445", "Si#5": "1.445 1.445 1.444", "Si#6": "-0.001 2.766 0.000", "Si#7": "0.002 0.001 -2.768", "Si#8": "2.768 -0.001 0.000", "Si#9": "0.000 -0.001 2.779", "Si#10": "-2.779 0.001 0.001", "Si#11": "0.001 -2.779 0.001"}, "largest_force_left_eV/Å": 0.005}, "electrons_in_r²SCAN": {"net_spin_μB": 1, "least_gap_within_one_spin_at_the_k_point_eV": 0.11, "energies_of_other_net_spins_above_it_unrelaxed_eV": {"3 μB": 1.06}}, "top_of_the_host's_phonon_bands_in_r²SCAN": "519 cm⁻¹, from the force constants of a perfect cell of 216 sites.", "local_modes": "In r²SCAN none was found about Mg#1, whose motion is shared among the host's own modes, or only weakly localised.", "light_atoms_in_r²SCAN": [{"atom": "Mg#1", "neighbours_Å": {"Si#2": 2.499, "Si#4": 2.502, "Si#3": 2.502, "Si#5": 2.503, "Si#6": 2.766, "Si#8": 2.768, "Si#7": 2.768, "Si#9": 2.779, "Si#11": 2.779, "Si#10": 2.779}, "principal_axes": [{"axis": "-0.55 -0.60 0.58", "force_constant_eV/Å²": 8.84, "own_wavenumber_cm⁻¹": 317, "quartiles_cm⁻¹": [240, 260, 350]}, {"axis": "-0.46 0.80 0.39", "force_constant_eV/Å²": 8.67, "own_wavenumber_cm⁻¹": 314, "quartiles_cm⁻¹": [220, 260, 350]}, {"axis": "-0.70 -0.05 -0.71", "force_constant_eV/Å²": 8.64, "own_wavenumber_cm⁻¹": 313, "quartiles_cm⁻¹": [220, 260, 350]}]}], "own_wavenumber_of_Mg#1_along_its_stiffest_axis": {"by_method_cm⁻¹": {"r²SCAN": 317, "PBEsol": 310, "RPBE": 315}, "methods'_range_as_%_of_their_mean": 2.1}, "bonds_by_method_Å": {"mean from Mg#1 to Si#2, Si#4, Si#3 and Si#5": {"r²SCAN": 2.501, "PBEsol": 2.512, "RPBE": 2.512}}, "host_crystal": {"primitive_cell_Å": ["0.0000 2.7221 -2.7221", "-2.7221 -2.7221 0.0000", "0.0000 2.7221 2.7221"], "supercell_matrices": {"216 sites": [[-3, -6, -3], [-3, 0, 3], [-3, 0, -3]]}}, "run_times": ["r²SCAN relaxation, force constants and local modes, in VASP, in the main cell (217 atoms): 33,140 s on 32 vCPUs (AMD EPYC).", "r²SCAN relaxation and displacements, in VASP, in the small cell (65 atoms): 479 s on 16 vCPUs (AMD EPYC).", "PBEsol relaxation and displacements, in VASP, in the main cell (217 atoms): 810 s on 32 vCPUs (Intel Xeon).", "RPBE relaxation and displacements, in VASP, in the main cell (217 atoms): 924 s on 32 vCPUs (Intel Xeon).", "r²SCAN single point at another spin, in VASP, in the main cell (217 atoms): 487 s on 32 vCPUs (Intel Xeon)."]}